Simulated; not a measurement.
{"material": "P2/c GdTaO₄(001) on R-3m NaHF₂(11-20)", "family": "junctions of semiconductors and insulators", "design": {"substrate": "NaHF2", "film": "GdTaO4", "fit": 1}, "method": "One abrupt interface between two stoichiometric slabs in vacuum, at 0 K, with the film strained to the substrate. Indices are on the axes of each space group's standard setting. Each crystal was relaxed beforehand in r²SCAN+rVV10 in VASP. The learned potential PET-MAD ranked its faces and endings, and with D3 chose the arrangement, and but for magnetic metals and some other magnets set the film's thinning and inner displacements and each slab's far face, which DFT holds as they are. r²SCAN+rVV10 in our DFT code (PAW, 480 eV, dipole correction) relaxed up to 6 Å on each side of the interface, and the same atoms of each slab alone, for up to three pairs of endings. The values are those of the pair with the highest work of separation less the cost of its two cuts, which is the potential's less what the bare slabs gain in DFT. Band edges are those of the unstrained bulk crystals in HSE06, plus any spin–orbit shift from r²SCAN in VASP, lined up by the atoms' potentials in each slab's middle, and followed to the interface along any field there.", "check_against_measurements": {"summary": "The valence offsets were compared with published measurements on 103 pairs, whatever face was measured, and the conduction offsets on 40, many of them derived from measured gaps. They were 0.91 and 0.93 eV off (root mean square). Half of the valence offsets were within 0.38 eV, but 19 missed by over 1 eV, and the worst by 3.9 eV. Sorted afterwards, those with a face that is said to be made neutral by a partly filled plane, or with a warning of a field, did no better than predicting no change, and those with a gap of over 6 eV were about 1.2 eV off. The work and the dipole are unchecked. About a fifth of the library was added after this comparison: most of its magnets, ordered alloys and semimetals, every crystal of over 24 atoms, and those with Pr, Nd or a noble gas.", "properties": {"valence offset": {"bar": "missed, with a mean error in a change of 0.92 eV, against a bar of 0.35 and 1.76 for predicting no change", "least_change_taken_as_resolved": "0.95 eV"}, "conduction offset": {"bar": "missed, with a mean error in a change of 0.70 eV, against a bar of 0.35 and 1.42 for predicting no change", "least_change_taken_as_resolved": "0.95 eV"}}}, "known_limit": "Where our DFT code holds a lanthanide's 4f shell in the core, it uses pslibrary's PAW files with an added f projector. That projector was set by agreement with VASP, so a repeat in VASP isn't wholly independent. Our DFT code often warns that a k-mesh, which is shifted off Γ, lacks the crystal's symmetry. For 107 bulk crystals with that warning, the HSE06 gaps were within 0.1 eV of VASP's. Its effect on the slabs is untested.", "warnings": ["The 4f electrons of Gd are held in the core, as for a trivalent atom, by pslibrary's PAW files with an added f projector that was set by agreement with VASP.", "Nothing tests how far the two crystals would react in time, or whether this interface could be grown. Other faces, endings or oxygen contents can give very different values."], "caution": "Some of these results are doubtful; see the notes after them.", "substrate": {"formula": "NaHF2", "space_group": "R-3m", "lattice_lengths_A": [3.359, 3.359, 13.72], "face": "(11-20)", "cells_in_the_ending": 1, "outer_planes_before_relaxing": "NaHF₂, NaHF₂ at 1.7 Å", "on_the_relaxed_bare_face": "each element's outermost atom lies at a depth of 0.0 Å for H, 0.0 Å for F and 0.1 Å for Na", "hse06_gap_eV": 9.41, "r2scan_rvv10_gap_without_spin_orbit_coupling_eV": 7.84, "spin_orbit_coupling_included": false, "bare_ionisation_energy_eV": 9.72, "bare_electron_affinity_eV": 0.31}, "film": {"formula": "GdTaO4", "space_group": "P2/c", "lattice_lengths_A": [5.141, 5.462, 5.326], "face": "(001)", "cells_in_the_ending": 1, "outer_planes_before_relaxing": "O, O at 0.5 Å, GdTa at 1.3 Å, O at 2.1 Å (the cut goes through a plane of O₂, and leaves it partly filled, with O)", "on_the_relaxed_bare_face": "each element's outermost atom lies at a depth of 0.0 Å for O, 1.0 Å for Gd and 1.1 Å for Ta", "note": "The lattice lengths are the unstrained crystal's, and the bare levels the strained film's.", "hse06_gap_eV": 5.6, "r2scan_rvv10_gap_without_spin_orbit_coupling_eV": 4.54, "spin_orbit_coupling_included": true, "bare_ionisation_energy_eV": 8.41, "bare_electron_affinity_eV": 2.81}, "fit": "2 cells of GdTaO₄(001) on 2 of NaHF₂(11-20), with [100] along [1-10-1], in 53.2 Å² and 172 atoms; the film is strained by −0.6% and −4.7% in the plane and +2.1% along its normal", "values": {"valence_offset_eV": 2.34, "conduction_offset_eV": -1.47, "work_of_separation_J_per_m2": 0.79, "shortest_distance_across_A": 2.32, "interface_dipole_eV": 1.02, "alignment": "straddling (type I), with the lower conduction edge in GdTaO₄ and the higher valence edge in GdTaO₄"}, "standard_errors": {}, "definitions": {"valence_offset_eV": "The film's valence edge less the substrate's.", "conduction_offset_eV": "The film's conduction edge less the substrate's.", "work_of_separation_J_per_m2": "The energy to part the interface into two relaxed slabs, with the film still strained.", "shortest_distance_across_A": "The shortest distance between an atom of the substrate and one of the film.", "interface_dipole_eV": "How far joining raises the film's levels against the substrate's, from where a common vacuum level puts them."}, "search": ["the learned potential PET-MAD, with D3's dispersion, relaxed 32 placings, and has a work of separation of 0.79 J/m² for this one", "NaHF₂ ends, before relaxing and in one cell of its face, in NaHF₂, NaHF₂ at 1.7 Å", "GdTaO₄ ends, before relaxing and in one cell of its face, in O, O at 0.5 Å, GdTa at 1.3 Å, O at 2.1 Å (the cut goes through a plane of O₂, and leaves it partly filled, with O)", "the potential has no spin, and was given Y in place of Gd"], "other_endings": [], "bonding": "shortest distance across 2.32 Å (Gd–F, the film's atom first); contacts within 1.17 times their covalent radii and 0.7 Å of both atoms' shortest: Gd–F 3.8 per nm² at 2.32 Å, O–Na 7.5 per nm² at 2.36–2.56 Å", "structure": {"cell_A": [[4.968, 0.0, 0.0], [0.425, 10.713, 0.0], [0.0, 0.0, 50.4]], "symbols": "Na H F F Na H F F Na H F F Na H F F Na H F F Na H F F Na H F F Na H F F Na H F F Na H F F Na H F F Na H F F Na H F F Na H F F Na H F F Na H F F Na H F F Na H F F Na H F F Na H F F Na H F F Na H F F O O Gd Ta O O O O Gd Ta O O O O Gd Ta O O O O Gd Ta O O O O Gd Ta O O O O Gd Ta O O O O Gd Ta O O O O Gd Ta O O O O Gd Ta O O O O Gd Ta O O O O Gd Ta O O O O Gd Ta O O O O Gd Ta O O O O Gd Ta O O", "substrate_atoms": 88, "positions_from_the_learned_potential_A": [[0.01, 0.0, 6.91], [1.36, 2.68, 6.79], [2.34, 3.24, 6.81], [0.37, 2.13, 6.81], [3.84, 2.68, 8.43], [2.49, 0.0, 8.55], [3.52, 0.45, 8.54], [4.15, 4.91, 8.54], [0.0, 0.0, 10.24], [1.35, 2.68, 10.19], [2.4, 3.11, 10.19], [0.3, 2.25, 10.19], [3.83, 2.68, 11.92], [2.48, 0.0, 11.92], [3.53, 0.44, 11.92], [4.13, 4.91, 11.92], [0.0, 0.0, 13.6], [1.35, 2.68, 13.6], [2.39, 3.12, 13.6], [0.3, 2.23, 13.6], [3.83, 2.68, 15.28], [2.48, 0.0, 15.28], [3.53, 0.44, 15.28], [4.13, 4.91, 15.28], [0.0, 0.0, 16.96], [1.35, 2.68, 16.96], [2.39, 3.12, 16.96], [0.3, 2.23, 16.96], [3.83, 2.68, 18.64], [2.48, 0.0, 18.64], [3.53, 0.44, 18.64], [4.13, 4.91, 18.64], [0.01, 0.0, 20.32], [1.43, 2.68, 20.35], [2.47, 3.13, 20.43], [0.38, 2.26, 20.26], [4.03, 2.75, 22.06], [2.53, 0.01, 21.97], [3.53, 0.54, 21.98], [4.14, 5.01, 22.11], [0.09, 0.06, 23.56], [1.8, 2.58, 23.53], [2.93, 3.05, 24.04], [0.97, 2.15, 23.16], [2.7, 5.36, 6.91], [4.05, 8.04, 6.79], [5.04, 8.59, 6.81], [3.06, 7.49, 6.81], [1.57, 8.04, 8.43], [0.21, 5.36, 8.55], [1.25, 5.81, 8.54], [1.88, 10.27, 8.54], [2.7, 5.36, 10.24], [4.05, 8.04, 10.19], [5.1, 8.46, 10.19], [3.0, 7.61, 10.19], [1.56, 8.03, 11.92], [0.21, 5.36, 11.92], [1.26, 5.8, 11.92], [1.86, 10.27, 11.92], [2.7, 5.36, 13.6], [4.04, 8.03, 13.6], [5.09, 8.48, 13.6], [3.0, 7.59, 13.6], [1.56, 8.03, 15.28], [0.21, 5.36, 15.28], [1.26, 5.8, 15.28], [1.86, 10.27, 15.28], [2.7, 5.36, 16.96], [4.04, 8.03, 16.96], [5.09, 8.48, 16.96], [3.0, 7.59, 16.96], [1.56, 8.03, 18.64], [0.21, 5.36, 18.64], [1.26, 5.8, 18.64], [1.86, 10.27, 18.64], [2.7, 5.37, 20.37], [3.98, 8.05, 20.37], [5.02, 8.47, 20.31], [2.93, 7.61, 20.43], [1.38, 8.0, 22.11], [0.25, 5.37, 22.14], [1.31, 5.74, 22.14], [1.94, 10.19, 21.96], [2.76, 5.39, 23.86], [3.65, 8.23, 23.6], [4.48, 8.69, 23.28], [2.51, 7.69, 24.08], [2.34, 1.42, 43.61], [0.75, 9.7, 43.52], [4.01, 2.78, 42.56], [1.41, 0.17, 42.62], [3.12, 9.81, 41.78], [0.17, 1.12, 41.5], [2.64, 1.72, 40.96], [0.28, 3.7, 40.78], [3.76, 0.02, 39.9], [1.4, 2.56, 39.82], [2.55, 3.78, 39.02], [5.0, 1.7, 38.7], [2.38, 1.16, 38.37], [5.26, 9.84, 38.03], [3.62, 2.83, 37.2], [1.02, 0.33, 37.23], [2.56, 9.86, 36.36], [4.73, 1.07, 35.95], [2.1, 1.74, 35.76], [4.7, 3.66, 35.35], [3.64, 10.69, 34.51], [0.85, 2.47, 34.48], [2.0, 3.67, 33.68], [4.44, 1.72, 33.26], [1.79, 1.08, 33.05], [4.66, 9.84, 32.63], [3.02, 2.83, 31.8], [0.42, 0.33, 31.83], [1.97, 9.86, 30.96], [4.13, 1.11, 30.62], [1.54, 1.75, 30.3], [4.14, 3.69, 29.97], [2.68, 0.01, 29.14], [0.32, 2.55, 29.07], [1.38, 3.84, 28.2], [3.99, 1.56, 28.05], [1.44, 1.22, 27.54], [4.09, 9.65, 27.26], [2.71, 2.72, 26.32], [0.09, 0.08, 26.66], [1.55, 9.79, 25.51], [4.2, 1.17, 25.45], [2.56, 6.78, 43.61], [0.53, 4.35, 43.52], [4.22, 8.14, 42.56], [1.62, 5.53, 42.62], [2.9, 4.46, 41.78], [0.39, 6.48, 41.5], [2.85, 7.08, 40.96], [0.49, 9.06, 40.78], [3.97, 5.38, 39.9], [1.61, 7.91, 39.82], [2.76, 9.13, 39.02], [5.21, 7.06, 38.7], [2.59, 6.52, 38.37], [5.04, 4.48, 38.03], [3.83, 8.19, 37.2], [1.23, 5.69, 37.23], [2.35, 4.5, 36.36], [4.94, 6.42, 35.95], [2.32, 7.09, 35.76], [4.91, 9.02, 35.35], [3.43, 5.33, 34.51], [1.06, 7.83, 34.48], [2.22, 9.03, 33.68], [4.65, 7.08, 33.26], [2.0, 6.44, 33.05], [4.44, 4.48, 32.63], [3.23, 8.19, 31.8], [0.63, 5.69, 31.83], [1.75, 4.5, 30.96], [4.34, 6.47, 30.62], [1.75, 7.11, 30.28], [4.36, 9.05, 29.98], [2.89, 5.36, 29.12], [0.51, 7.9, 29.06], [1.58, 9.2, 28.19], [4.19, 6.91, 28.04], [1.63, 6.58, 27.51], [3.88, 4.31, 27.23], [2.86, 8.1, 26.32], [0.29, 5.46, 26.59], [1.35, 4.41, 25.53], [4.39, 6.56, 25.43]], "relaxed_positions_A": [[0.01, 0.0, 6.91], [1.36, 2.68, 6.79], [2.34, 3.24, 6.81], [0.37, 2.13, 6.81], [3.84, 2.68, 8.43], [2.49, 0.0, 8.55], [3.52, 0.45, 8.54], [4.15, 4.91, 8.54], [0.0, 0.0, 10.24], [1.35, 2.68, 10.19], [2.4, 3.11, 10.19], [0.3, 2.25, 10.19], [3.83, 2.68, 11.92], [2.48, 0.0, 11.92], [3.53, 0.44, 11.92], [4.13, 4.91, 11.92], [0.0, 0.0, 13.6], [1.35, 2.68, 13.6], [2.39, 3.12, 13.6], [0.3, 2.23, 13.6], [3.83, 2.68, 15.28], [2.48, 0.0, 15.28], [3.53, 0.44, 15.28], [4.13, 4.91, 15.28], [0.0, 0.0, 16.96], [1.35, 2.68, 16.96], [2.39, 3.12, 16.96], [0.3, 2.23, 16.96], [3.83, 2.68, 18.64], [2.48, 0.0, 18.64], [3.53, 0.44, 18.64], [4.13, 4.91, 18.64], [0.01, 0.0, 20.32], [1.42, 2.68, 20.34], [2.47, 3.13, 20.41], [0.38, 2.25, 20.26], [4.02, 2.75, 22.04], [2.52, 0.01, 21.97], [3.53, 0.55, 21.97], [4.14, 5.0, 22.09], [0.08, 0.06, 23.56], [1.78, 2.58, 23.5], [2.92, 3.05, 24.01], [0.94, 2.16, 23.14], [2.7, 5.36, 6.91], [4.05, 8.04, 6.79], [5.04, 8.59, 6.81], [3.06, 7.49, 6.81], [1.57, 8.04, 8.43], [0.21, 5.36, 8.55], [1.25, 5.81, 8.54], [1.88, 10.27, 8.54], [2.7, 5.36, 10.24], [4.05, 8.04, 10.19], [5.1, 8.46, 10.19], [3.0, 7.61, 10.19], [1.56, 8.03, 11.92], [0.21, 5.36, 11.92], [1.26, 5.8, 11.92], [1.86, 10.27, 11.92], [2.7, 5.36, 13.6], [4.04, 8.03, 13.6], [5.09, 8.48, 13.6], [3.0, 7.59, 13.6], [1.56, 8.03, 15.28], [0.21, 5.36, 15.28], [1.26, 5.8, 15.28], [1.86, 10.27, 15.28], [2.7, 5.36, 16.96], [4.04, 8.03, 16.96], [5.09, 8.48, 16.96], [3.0, 7.59, 16.96], [1.56, 8.03, 18.64], [0.21, 5.36, 18.64], [1.26, 5.8, 18.64], [1.86, 10.27, 18.64], [2.7, 5.37, 20.36], [3.98, 8.05, 20.37], [5.03, 8.47, 20.3], [2.93, 7.61, 20.43], [1.38, 8.0, 22.09], [0.25, 5.37, 22.12], [1.32, 5.74, 22.12], [1.94, 10.19, 21.95], [2.76, 5.39, 23.84], [3.67, 8.23, 23.57], [4.5, 8.7, 23.28], [2.51, 7.69, 24.05], [2.35, 1.41, 43.67], [0.75, 9.69, 43.57], [4.01, 2.77, 42.62], [1.41, 0.16, 42.68], [3.12, 9.8, 41.83], [0.17, 1.11, 41.56], [2.64, 1.71, 41.01], [0.28, 3.69, 40.84], [3.76, 0.01, 39.95], [1.4, 2.55, 39.88], [2.55, 3.77, 39.08], [5.0, 1.69, 38.75], [2.38, 1.15, 38.43], [5.26, 9.83, 38.09], [3.62, 2.82, 37.25], [1.02, 0.32, 37.29], [2.56, 9.85, 36.42], [4.73, 1.06, 36.0], [2.11, 1.73, 35.82], [4.7, 3.65, 35.4], [3.64, 10.68, 34.57], [0.85, 2.46, 34.54], [2.0, 3.66, 33.73], [4.44, 1.71, 33.31], [1.79, 1.07, 33.1], [4.66, 9.83, 32.69], [3.02, 2.82, 31.85], [0.42, 0.32, 31.88], [1.97, 9.85, 31.02], [4.14, 1.09, 30.66], [1.55, 1.75, 30.33], [4.16, 3.68, 30.01], [2.68, -0.01, 29.16], [0.32, 2.54, 29.09], [1.36, 3.83, 28.2], [3.99, 1.57, 28.07], [1.43, 1.22, 27.56], [4.07, 9.67, 27.26], [2.69, 2.72, 26.3], [0.09, 0.09, 26.66], [1.54, 9.82, 25.5], [4.23, 1.19, 25.46], [2.56, 6.77, 43.67], [0.54, 4.34, 43.57], [4.22, 8.13, 42.62], [1.62, 5.52, 42.68], [2.9, 4.45, 41.83], [0.39, 6.47, 41.56], [2.85, 7.07, 41.01], [0.49, 9.05, 40.84], [3.98, 5.37, 39.95], [1.62, 7.9, 39.88], [2.76, 9.12, 39.08], [5.21, 7.05, 38.75], [2.6, 6.51, 38.43], [5.04, 4.47, 38.09], [3.83, 8.17, 37.25], [1.23, 5.68, 37.29], [2.35, 4.49, 36.42], [4.94, 6.41, 36.0], [2.32, 7.08, 35.82], [4.91, 9.01, 35.4], [3.43, 5.32, 34.57], [1.06, 7.82, 34.54], [2.22, 9.02, 33.73], [4.66, 7.07, 33.31], [2.01, 6.43, 33.1], [4.45, 4.47, 32.69], [3.23, 8.17, 31.85], [0.63, 5.68, 31.88], [1.75, 4.49, 31.02], [4.36, 6.45, 30.66], [1.76, 7.1, 30.32], [4.37, 9.03, 30.02], [2.89, 5.35, 29.15], [0.51, 7.89, 29.09], [1.55, 9.2, 28.19], [4.19, 6.92, 28.06], [1.62, 6.58, 27.54], [3.87, 4.32, 27.23], [2.84, 8.09, 26.31], [0.29, 5.47, 26.6], [1.35, 4.45, 25.52], [4.39, 6.56, 25.43]], "largest_force_eV_per_A": 0.013}, "notes_on_the_results": {"warnings": ["In the slab of GdTaO₄, the elements' potentials have shifted from the bulk's by amounts that differ by 0.31 eV, and their mean places its edges.", "GdTaO₄'s bare levels, and so the dipole, are those of its partly filled plane, and may be far from a real surface's. So may the line-up, where the crystals hardly bond."]}, "run_times": ["structure search with the learned potential PET-MAD and D3 (172 atoms): 454 s on 16 vCPUs (AMD EPYC).", "r²SCAN+rVV10 potentials and edges of a bulk crystal in our DFT code (4 atoms): 4 s on 16 vCPUs (AMD EPYC).", "HSE06 band edges of a bulk crystal in our DFT code (4 atoms): 9 s on 16 vCPUs (Intel Xeon).", "r²SCAN+rVV10 potentials and edges of a bulk crystal in our DFT code (12 atoms): 5 s on 16 vCPUs (AMD EPYC).", "HSE06 band edges of a bulk crystal in our DFT code (12 atoms): 31 s on 16 vCPUs (AMD EPYC).", "r²SCAN+rVV10 relaxation of a slab in our DFT code, 2 runs (84 to 172 atoms): 184 to 1,268 s each on 16 vCPUs (AMD EPYC, Intel Xeon).", "r²SCAN+rVV10 single point of a slab in our DFT code, 2 runs (84 to 172 atoms): 123 to 259 s each on 16 vCPUs (AMD EPYC, Intel Xeon).", "r²SCAN+rVV10 relaxation of a slab in our DFT code (88 atoms): 30 s on 16 vCPUs (AMD EPYC).", "r²SCAN+rVV10 single point of a slab in our DFT code (88 atoms): 19 s on 16 vCPUs (AMD EPYC)."]}